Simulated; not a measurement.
{"series": "Adsorption of light diatomic gases on hydroxylated rutile SnO₂(110), with 4.7 terminal OH and 4.7 bridging OH per nm²", "what_changes": "the molecule", "about": "These values are gathered from the members' own records, and the series may have further members that aren't given here. A pair of members is compared in the methods that have both. The methods disagree on it if two put it in opposite orders, each by more than any stated margin, and it's otherwise too close to tell if one is within that margin. Signs are counted likewise. A percentage is null where the mean size is within the margin. Agreement between methods doesn't show that they're right.", "quantities": [{"quantity": "adsorption energy, in eV", "methods_and_checks": ["Plane-wave PAW DFT, with one adsorbate in a periodic slab's cell. A learned potential proposed the poses, r²SCAN+rVV10 relaxed the best, and the other functionals took its lowest structure, which they relaxed again on metals and left as it was elsewhere, so another form may be lower in them. Each value is for the lowest structure found in which the adsorbate stays whole, counted from the clean slab and the free adsorbate, and is negative for binding. A member that reacted in every start, or in effect in its lowest structure, is missing. Reactions weren't searched for and no barrier was calculated, so a member with no remark on a lower product may be only metastable too. Members can also differ in their cell, as each one's coverage shows, and unlike surfaces in their slab's thickness and in how fully they're ended."], "members": [{"member": "H2", "note": "0.8 per nm²; no bond to the surface; its class is unchecked against measurements", "r²SCAN+rVV10": -0.07, "rev-vdW-DF2": -0.06, "RPBE-D3": -0.08, "HSE06-D3": -0.09, "ωB97M-V": -0.08}, {"member": "N2", "note": "0.8 per nm²; hydrogen-bonded; its class is unchecked against measurements", "r²SCAN+rVV10": -0.15, "rev-vdW-DF2": -0.13, "RPBE-D3": -0.14, "HSE06-D3": -0.17, "ωB97M-V": -0.16}, {"member": "CO", "note": "0.8 per nm²; no bond to the surface; its class is unchecked against measurements; its own record has a doubt", "r²SCAN+rVV10": -0.21, "rev-vdW-DF2": -0.19, "RPBE-D3": -0.18, "HSE06-D3": -0.23, "ωB97M-V": -0.19}, {"member": "NO", "note": "0.8 per nm²; hydrogen-bonded; its class is unchecked against measurements; its own record has a doubt", "r²SCAN+rVV10": -0.22, "rev-vdW-DF2": -0.28, "RPBE-D3": -0.22, "HSE06-D3": -0.18}, {"member": "O2", "note": "0.8 per nm²; no bond to the surface; its class is unchecked against measurements", "r²SCAN+rVV10": -0.15, "rev-vdW-DF2": -0.1, "RPBE-D3": -0.1, "HSE06-D3": -0.12, "ωB97M-V": -0.14}], "agreement": {"margin": 0.05, "all methods": {"on_each_member's_sign": {"agree": 5, "disagree": 0}, "on_each_pair's_order": {"agree": 4, "disagree": 0, "too_close_to_tell": 6}}, "rev-vdW-DF2 against r²SCAN+rVV10": {"on_each_member's_sign": {"agree": 5, "disagree": 0}, "on_each_pair's_order": {"agree": 7, "disagree": 0, "too_close_to_tell": 3}, "mean_difference": 0.008, "mean_absolute_difference_as_percent_of_the_mean_size": 20.0, "mean_absolute_difference_in_changes_between_members_as_percent_of_their_mean_size": 63.9}, "RPBE-D3 against r²SCAN+rVV10": {"on_each_member's_sign": {"agree": 5, "disagree": 0}, "on_each_pair's_order": {"agree": 6, "disagree": 0, "too_close_to_tell": 4}, "mean_difference": 0.016, "mean_absolute_difference_as_percent_of_the_mean_size": 12.5, "mean_absolute_difference_in_changes_between_members_as_percent_of_their_mean_size": 41.7}, "HSE06-D3 against r²SCAN+rVV10": {"on_each_member's_sign": {"agree": 5, "disagree": 0}, "on_each_pair's_order": {"agree": 6, "disagree": 0, "too_close_to_tell": 4}, "mean_difference": 0.002, "mean_absolute_difference_as_percent_of_the_mean_size": 16.3, "mean_absolute_difference_in_changes_between_members_as_percent_of_their_mean_size": 47.2}, "ωB97M-V against r²SCAN+rVV10": {"on_each_member's_sign": {"agree": 4, "disagree": 0}, "on_each_pair's_order": {"agree": 3, "disagree": 0, "too_close_to_tell": 3}, "mean_difference": 0.0025, "mean_absolute_difference_as_percent_of_the_mean_size": 8.6, "mean_absolute_difference_in_changes_between_members_as_percent_of_their_mean_size": 26.2}}}]}